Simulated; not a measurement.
{"property": "energy of slip along a plane", "host": "ZnSe", "host_structure": "zinc-blende", "slip": "slip by 1/2[1 -1 0] on (1 1 1), in the shuffle set", "condition": "−2% of biaxial strain", "series": ["The slip by 1/2[1 -1 0] on (1 1 1), in the shuffle set in zinc-blende ZnSe, by biaxial strain"], "definition": "It's the generalised stacking-fault energy: the excess over the perfect crystal, for each unit of area, as the crystal above a plane slips on that below. Its highest value is the unstable fault energy, and isn't a dislocation's Peierls barrier. On the straight path the atoms and the cell relax only along the normal. Its second half mirrors its first. On the free path they also relax sideways, at right angles to the vector. No atom relaxes along the vector, and the plane keeps its smallest cell, so a lower route may exist. The strain lies in the fault's plane, and the crystal is free along the normal.", "method": "r²SCAN, with plane waves and PAW, in a leaning periodic cell of 14 atoms with no vacuum, and one slip plane in its 23 Å. The learned potential PET-MAD mapped 165 shifts, up to 1.4 Å to either side of the straight path, in the unstrained neutral crystal. Its lowest route gave the free path's starts. The plane waves faded out smoothly about a cutoff of 450 eV, with Gaussian smearing of 0.05 eV, and energies are taken to zero width. It was relaxed on 7×7×1 k-points, and its energy is on 12×12×1. The DFT code's search for lower electronic states ran on each final structure, and included magnetic ones. HSE06, PBEsol and LDA repeated the highest points as single points on r²SCAN's structures, at 300, 300 and 300 eV. The structures were scaled by 0.994 for PBEsol and 0.983 for LDA, which brings the pure host to that functional's own volume. HSE06 took the coarser mesh, and its energies add r²SCAN's change from that to the finer one. There is no spin–orbit coupling, and no vibration or temperature. Neighbours are listed out to 2.99 Å, or to 1.22 times the nearest one's distance if that is more.", "known_errors": "The energy of slip hasn't been checked against measurements. Cells half as long again moved six curves' tops by 0.3% on average. A search on a wider grid, with about four times the points, found no lower unbroken path for any of 20 curves drawn at random. The effect of strain or of carriers hasn't been checked against measurements.", "geometry_r2SCAN": {"vector_in_the_printed_cells_ang": [1.963, -3.401, 0.0], "its_length_ang": 3.927, "gap_between_the_atomic_planes_ang": 2.447}, "straight_path": {"highest_energy_mJ_per_m2": {"r2SCAN": 828, "HSE06": 801, "PBEsol": 766, "LDA": 816}, "agreement": "The methods agree on the sign. They span 62, or 8% of their mean size.", "its_share_of_the_vector": 0.5, "steepest_slope_r2SCAN_GPa": 7.05, "curve_r2SCAN": {"share_of_the_vector": [0.071, 0.143, 0.214, 0.286, 0.357, 0.429, 0.5], "energy_mJ_per_m2": [25.4, 102, 231, 404, 600, 764, 828], "restoring_stress_GPa": [1.82, 3.66, 5.46, 6.81, 6.81, 4.41, 0.0], "expansion_along_the_normal_ang": [0.0, -0.01, -0.02, -0.02, -0.02, 0.0, 0.02], "gap_on_the_mesh_eV": [2.38, 2.35, 2.28, 2.18, 2.05, 1.9, 1.84], "shortest_distance_across_the_plane_ang": ["Zn–Se 2.45", "Zn–Se 2.47", "Zn–Se 2.52", "Zn–Se 2.59", "Zn–Se 2.70", "Zn–Se 2.86", "Zn–Se 3.04"]}, "at_the_highest_point_r2SCAN": {"on_the_coarser_mesh_mJ_per_m2": 832, "nearest_inequivalent_atoms": [{"element": "Zn", "height_ang": -4.54, "neighbours_ang": "3 Se at 2.426, 1 Se at 2.457", "bader_charge_e": 0.83}, {"element": "Se", "height_ang": -2.08, "neighbours_ang": "3 Zn at 2.446, 1 Zn at 2.457", "bader_charge_e": -0.8}, {"element": "Zn", "height_ang": -1.16, "neighbours_ang": "3 Se at 2.446", "bader_charge_e": 0.88}, {"element": "Se", "height_ang": 1.16, "neighbours_ang": "3 Zn at 2.457", "bader_charge_e": -0.9}, {"element": "Zn", "height_ang": 2.11, "neighbours_ang": "1 Se at 2.447, 3 Se at 2.457", "bader_charge_e": 0.82}, {"element": "Se", "height_ang": 4.56, "neighbours_ang": "3 Zn at 2.424, 1 Zn at 2.447", "bader_charge_e": -0.83}], "cell_ang": [[3.927, 0.0, 0.0], [1.963, 3.401, 0.0], [-0.982, -0.567, 23.214]], "atoms_ang": ["Se 0.000 0.000 1.217", "Zn 1.963 1.134 2.077", "Se 1.963 1.134 4.531", "Zn 3.927 2.267 5.394", "Se 3.927 2.267 7.851", "Zn 0.000 0.000 8.771", "Se 2.945 1.700 11.096", "Zn 4.908 2.834 12.042", "Se 4.908 2.834 14.489", "Zn 0.982 0.567 15.347", "Se 0.982 0.567 17.802", "Zn 2.945 1.700 18.662", "Se 2.945 1.700 21.116", "Zn 4.908 2.834 21.976"]}}, "free_path": {"highest_energy_mJ_per_m2": {"r2SCAN": 724, "HSE06": 709, "PBEsol": 668, "LDA": 709}, "agreement": "The methods agree on the sign. They span 56, or 8% of their mean size.", "its_share_of_the_vector": 0.5, "curve_r2SCAN": {"share_of_the_vector": [0.071, 0.143, 0.214, 0.286, 0.357, 0.429, 0.5, 0.571, 0.643, 0.714, 0.786, 0.857, 0.929], "energy_mJ_per_m2": [25.4, 101, 224, 382, 548, 677, 724, 677, 548, 382, 224, 101, 25.4], "restoring_stress_GPa": [1.81, 3.57, 5.1, 6.04, 5.56, 3.31, 0.0, -3.31, -5.56, -6.04, -5.1, -3.57, -1.81], "expansion_along_the_normal_ang": [0.0, -0.01, -0.02, -0.05, -0.07, -0.09, -0.1, -0.09, -0.07, -0.05, -0.02, -0.01, 0.0], "move_to_the_side_ang": [-0.02, -0.07, -0.16, -0.25, -0.41, -0.57, -0.65, -0.57, -0.41, -0.25, -0.16, -0.07, -0.02], "gap_on_the_mesh_eV": [2.38, 2.34, 2.28, 2.2, 2.12, 1.97, 1.94, 1.97, 2.12, 2.2, 2.28, 2.34, 2.38], "shortest_distance_across_the_plane_ang": ["Zn–Se 2.45", "Zn–Se 2.47", "Zn–Se 2.51", "Zn–Se 2.58", "Zn–Se 2.68", "Zn–Se 2.83", "Zn–Se 3.01", "Zn–Se 2.83", "Zn–Se 2.68", "Zn–Se 2.58", "Zn–Se 2.51", "Zn–Se 2.47", "Zn–Se 2.45"]}, "at_the_highest_point_r2SCAN": {"on_the_coarser_mesh_mJ_per_m2": 728, "nearest_inequivalent_atoms": [{"element": "Zn", "height_ang": -4.46, "neighbours_ang": "2 Se at 2.425, 1 Se at 2.430, 1 Se at 2.452", "bader_charge_e": 0.83}, {"element": "Se", "height_ang": -2.01, "neighbours_ang": "1 Zn at 2.409, 3 Zn at 2.453", "bader_charge_e": -0.81}, {"element": "Zn", "height_ang": -1.11, "neighbours_ang": "1 Se at 2.409, 2 Se at 2.454", "bader_charge_e": 0.88}, {"element": "Se", "height_ang": 1.11, "neighbours_ang": "1 Zn at 2.431, 2 Zn at 2.479", "bader_charge_e": -0.91}, {"element": "Zn", "height_ang": 2.07, "neighbours_ang": "1 Se at 2.431, 1 Se at 2.443, 2 Se at 2.479", "bader_charge_e": 0.83}, {"element": "Se", "height_ang": 4.51, "neighbours_ang": "3 Zn at 2.425, 1 Zn at 2.443", "bader_charge_e": -0.83}], "cell_ang": [[3.927, 0.0, 0.0], [1.963, 3.401, 0.0], [-1.541, -0.89, 23.095]], "atoms_ang": ["Se 0.054 0.031 1.284", "Zn 2.017 1.165 2.147", "Se 2.023 1.168 4.598", "Zn 3.989 2.303 5.463", "Se 3.911 2.258 7.914", "Zn -0.044 -0.025 8.813", "Se 2.422 1.398 11.032", "Zn 4.355 2.515 11.995", "Se 4.410 2.546 14.437", "Zn 0.484 0.279 15.297", "Se 0.479 0.277 17.749", "Zn 2.442 1.410 18.612", "Se 2.441 1.409 21.064", "Zn 4.404 2.543 21.927"]}}, "perfect_crystal_r2SCAN": {"space_group": "F-43m (216)", "unstrained_cell_to_which_the_indices_refer": {"a_ang": 5.667, "b_ang": 5.667, "c_ang": 5.667, "alpha": 90.0, "beta": 90.0, "gamma": 90.0}, "bulk_modulus_at_fixed_shape_and_sites_GPa": 65, "unstrained_gap_eV": 1.88, "stress_xx_yy_zz_GPa_tension_positive": [-2.8, -2.8, 0.0], "atoms": [{"element": "Se", "neighbours_ang": "3 Zn at 2.427, 1 Zn at 2.447", "bader_charge_e": -0.83}, {"element": "Zn", "neighbours_ang": "3 Se at 2.427, 1 Se at 2.447", "bader_charge_e": 0.84}]}, "run_times": ["r²SCAN relaxation of the perfect crystal, in the DFT code (2 atoms): 9 s on 8 vCPUs (AMD EPYC).", "a search of paths of slip on the learned potential PET-MAD (8 atoms): 24 s on 16 vCPUs (Intel Xeon).", "r²SCAN single points of the perfect crystal, in the DFT code (14 atoms): 98 s on 8 vCPUs (Intel Xeon).", "r²SCAN relaxations and single points along a slip, in the DFT code, 3 runs (14 atoms): 165 to 999 s each on 16 vCPUs (AMD EPYC, Intel Xeon 6975P-C).", "HSE06 single points on r²SCAN's structures, in the DFT code (14 atoms): 228 s on 16 vCPUs (Intel Xeon 6975P-C).", "PBEsol search for the perfect crystal's volume, in the DFT code (2 atoms): 4 s on 8 vCPUs (AMD EPYC).", "PBEsol single points on r²SCAN's structures, in the DFT code (14 atoms): 55 s on 16 vCPUs (AMD EPYC 9755).", "LDA search for the perfect crystal's volume, in the DFT code (2 atoms): 4 s on 8 vCPUs (AMD EPYC).", "LDA single points on r²SCAN's structures, in the DFT code (14 atoms): 36 s on 16 vCPUs (Intel Xeon 6975P-C)."]}